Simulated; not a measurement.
{"series": "Thermal ALD on C54-TiSi₂(131) with SiH2Cl2", "what_changes": "the metal's precursor", "about": "These values are gathered from the members' own records, and the series may have further members that aren't given here. A pair of members is compared in the methods that have both. The methods disagree on it if two put it in opposite orders, each by more than any stated margin, and it's otherwise too close to tell if one is within that margin. Signs are counted likewise. A percentage is null where the mean size is within the margin. Agreement between methods doesn't show that they're right.", "quantities": [{"quantity": "the lowest temperature at which the film grows, limited or not, in K", "methods_and_checks": ["Our own mean-field simulations of thermal ALD on one face of the film, every 25 °C from 50 to 650 °C, with rate constants from plane-wave DFT: rev-vdW-DF2's structures and vibrations, and each functional's single points. The model has only the film's own surface and buries free carbon only where a quantity says so, so it can miss the decomposition that ends a real window. It assumes that by-products never return, so that an uphill cycle can run, that a dose of Si or B limits itself, and that just one layer of a compound film can react in a cycle, and mixes freely. It also assumes that H and a co-reactant's own species don't crowd the precursor's, though in DFT's layers they do. Many windows rest on that, so a note gives rev-vdW-DF2's value with shared crowding where it differs. Each cycle has its own list of steps, whose choice can change a carbon-bearing precursor's growth hundreds of times, and decide whether there is any. A full layer can jam, since a step's products need their whole size in it, which can give a false lack of growth. Growth can be very sensitive to those sizes: making one residue 7% smaller cut one cycle's a hundredfold, and giving fragments that differ only in H their own sizes, in place of one, moved some onsets by over 200 K, in several functionals alike. Growth counts as the film's where it's near its composition, the precursor doesn't go on depositing with its residues, and no one foreign solid stays favoured, with over one atom a nm² of its foreign elements on the face, through all the doses (in unlimited growth, the precursor's) of the last cycle, or of most of the last ones where they swing. One usually is after some dose, so a real film may be impure. Growth doesn't count as self-limited where a longer dose of the precursor, or of a co-reactant with Al or Zn, was found to raise the deposit steeply, to several layers. All four functionals put every checked deposition from a halide, a carbonyl or RuO4 too far uphill, by about half of its enthalpy's mean size, so a lack of growth, or etching, may be false even where they agree. This model missed our pass mark against published processes (70% of each outcome right, and temperatures within 50 K, better than guessing their median and 75% in order). So did an earlier version, whose cases guided its changes. It ran at its own doses, on flat faces, and is fitted to no case, but wasn't built blind to any. Growth counted, self-limited or not, at any temperature that the paper tried, unless one foreign solid stayed favoured. The figures are rev-vdW-DF2's. Its new cases are too few for a pass. Of 6 processes that grew the metal, it grew it in 3, but all of those are just old cases with one more dose. In 6 that grew an oxide or a nitride, it grew no metal, but nothing else either. For 7 precursors, its temperatures of decomposition were a mean 219 K from the published ones (42% of the absolute temperature; +162 K with its sign), or 120 K (23%; +40 K) if their carbon can become graphite, against 85 K for guessing their median. Many of the published ones are only upper bounds, and one is disputed. On the old cases, which are no test of the changes, it grew the metal in 19 of the 24 that did (RPBE in 4, and rev-vdW-DF2 in 2 if every adsorbate crowds every other), and wrongly in 3 of the 11 that didn't. It was off by 78 K (16%; +58 K) in 18 lowest reported temperatures of growth, against 47 K for guessing, and by 267 K (50%; +255 K) in 8 of decomposition, or 126 K (24%; +37 K) with graphite, against 86 K. Temperatures outside 50 to 650 °C count as those ends, and without graphite 9 of the 15 precursors didn't decompose below 650 °C. Most of the processes that grew the metal burn the ligands of Ru, Rh or Ir, and none confirms the model's growth from a chloride, or of a silicide or an aluminide. The model also missed our pass mark on published processes for Co, Cu, Ni, Pt, W and four nitrides, with no silicide or aluminide among them. They were listed beforehand, but the model was then changed after runs on closely related cycles, and a few weren't calculated. In rev-vdW-DF2 it grew the metal in 13 of 15 that did (7 if every adsorbate crowds every other, and 4 in RPBE), though two of those were only a Cu precursor's own decomposition. The count stayed at 13 until more of nitrogen's steps were added, which made it 14, but that came after these results had been seen, so the gain is no test. It grew the metal in just 2 of 12 more that had been set aside as poorer tests. It grew a conducting nitride in 2 of 10 that did, and only from 450 °C. Of 28 that gave an oxide, another nitride or nothing, it wrongly grew the conductor in 11 (4 with that crowding), and nothing in 14. With O₂ or O₃ as the only co-reactant, all 12 processes of Co, Cu, Ni and W really gave oxides, but it gave the metal in 7. It was off by a mean 122 K (23% of the absolute temperature; +89 K with its sign) in 11 lowest reported temperatures of growth, most of all on the nitrides, against 79 K for guessing their median. In 11 temperatures of decomposition, many only bounds and none on Cu or Ni, it was off by 264 K (51%; +264 K), or 135 K (26%; +84 K) with graphite, against 66 K. Those figures count as 650 °C the 2 that didn't grow below that, and the 7 that didn't decompose (1 with graphite)."], "members": [{"member": "Ti(C6H6)2", "note": "None up to 923 K in rev-vdW-DF2, r²SCAN+rVV10, optB88-vdW and RPBE. The precursor's carbon has no sink in the model's main runs, so any that stays shuts the face, and limits the growth by assumption. A lack of deposition by the precursor alone, or a window's upper end, is therefore no sign that it's stable. In the other limit, if its carbon can also become graphite with no barrier, which may be too easy, the precursor alone first goes on depositing at 325 °C in rev-vdW-DF2. Near or below the simulated amounts of Si*, DFT's layers rebuild the face or react, so their saturation is unsure, and a real face may go on reacting."}, {"member": "Ti(CH3)2Cp2", "note": "None up to 923 K in rev-vdW-DF2, r²SCAN+rVV10, optB88-vdW and RPBE. The precursor's carbon has no sink in the model's main runs, so any that stays shuts the face, and limits the growth by assumption. A lack of deposition by the precursor alone, or a window's upper end, is therefore no sign that it's stable. In the other limit, if its carbon can also become graphite with no barrier, which may be too easy, the precursor alone first goes on depositing at 375 °C in rev-vdW-DF2. Near or below the simulated amounts of Si*, DFT's layers rebuild the face or react, so their saturation is unsure, and a real face may go on reacting."}, {"member": "Ti(CH3)Cl3", "note": "None up to 923 K in rev-vdW-DF2, r²SCAN+rVV10, optB88-vdW and RPBE. The cycles already deposit from 573 K in RPBE (solid SiC), and only the favouring of that solid keeps this from counting. How much of it would form wasn't calculated. Any metal from the precursor by itself grows at this compound face's rates, though it would soon cover the face, so such growth may be false. The precursor's carbon has no sink in the model's main runs, so any that stays shuts the face, and limits the growth by assumption. A lack of deposition by the precursor alone, or a window's upper end, is therefore no sign that it's stable. In the other limit, if its carbon can also become graphite with no barrier, which may be too easy, the precursor alone first goes on depositing at 275 °C in rev-vdW-DF2. TiCl3 leaves as fast as its vapour pressure in the model allows at 200 to 225 °C in r²SCAN+rVV10; 225 to 250 °C in optB88-vdW. That rate is an upper bound, and the pressure can be several powers of ten off, so any etching, onset or end of growth there is unsure. Near or below the simulated amounts of Si*, DFT's layers rebuild the face or react, so their saturation is unsure, and a real face may go on reacting."}, {"member": "Ti(CH3CH(CH3)O)4", "note": "None up to 923 K in rev-vdW-DF2, r²SCAN+rVV10, optB88-vdW and RPBE. The cycles already deposit from 873 K in optB88-vdW (solid SiC) and 498 K in RPBE (solid SiC), and only the favouring of that solid keeps this from counting. How much of it would form wasn't calculated. Any metal from the precursor by itself grows at this compound face's rates, though it would soon cover the face, so such growth may be false. The precursor's carbon has no sink in the model's main runs, so any that stays shuts the face, and limits the growth by assumption. A lack of deposition by the precursor alone, or a window's upper end, is therefore no sign that it's stable. In the other limit, if its carbon can also become graphite with no barrier, which may be too easy, the precursor alone first goes on depositing at 300 °C in rev-vdW-DF2. Near or below the simulated amounts of Si*, DFT's layers rebuild the face or react, so their saturation is unsure, and a real face may go on reacting."}, {"member": "Ti(N(CH3)2)2Cl2", "note": "None up to 923 K in rev-vdW-DF2, r²SCAN+rVV10, optB88-vdW and RPBE. The cycles already deposit from 748 K in rev-vdW-DF2 (solid SiC), 698 K in optB88-vdW (solid SiC) and 898 K in RPBE (solid SiC), and only the favouring of that solid keeps this from counting. How much of it would form wasn't calculated. Any metal from the precursor by itself grows at this compound face's rates, though it would soon cover the face, so such growth may be false. The precursor's carbon has no sink in the model's main runs, so any that stays shuts the face, and limits the growth by assumption. A lack of deposition by the precursor alone, or a window's upper end, is therefore no sign that it's stable. In the other limit, if its carbon can also become graphite with no barrier, which may be too easy, the precursor alone first goes on depositing at 500 °C in rev-vdW-DF2. Near or below the simulated amounts of Si*, DFT's layers rebuild the face or react, so their saturation is unsure, and a real face may go on reacting."}, {"member": "Ti(N(CH3)2)3Cp", "note": "None up to 923 K in rev-vdW-DF2, r²SCAN+rVV10, optB88-vdW and RPBE. As the precursor lands, a ligand already lets go of much of its hold on the metal, so its binding includes that, and its first barriers aren't those of the whole molecule. Whether a search finds such a form is partly chance, and can make similar precursors' binding differ by over 2 eV. The precursor's carbon has no sink in the model's main runs, so any that stays shuts the face, and limits the growth by assumption. A lack of deposition by the precursor alone, or a window's upper end, is therefore no sign that it's stable. In the other limit, if its carbon can also become graphite with no barrier, which may be too easy, the precursor alone first goes on depositing at 400 °C in rev-vdW-DF2. Near or below the simulated amounts of Si*, DFT's layers rebuild the face or react, so their saturation is unsure, and a real face may go on reacting."}, {"member": "Ti(N(CH3)2)4", "note": "None up to 923 K in rev-vdW-DF2, r²SCAN+rVV10, optB88-vdW and RPBE. The precursor's carbon has no sink in the model's main runs, so any that stays shuts the face, and limits the growth by assumption. A lack of deposition by the precursor alone, or a window's upper end, is therefore no sign that it's stable. In the other limit, if its carbon can also become graphite with no barrier, which may be too easy, the precursor alone first goes on depositing at 375 °C in rev-vdW-DF2. Near or below the simulated amounts of Si*, DFT's layers rebuild the face or react, so their saturation is unsure, and a real face may go on reacting."}, {"member": "TiBr4", "note": "None up to 923 K in r²SCAN+rVV10. With shared crowding, 723 K. Up to 400 °C the film is etched as TiBr3 in only some functionals (400 °C in RPBE), so that may be their error. Near or below the simulated amounts of Si*, DFT's layers rebuild the face or react, so their saturation is unsure, and a real face may go on reacting.", "rev-vdW-DF2": 673.0, "optB88-vdW": 698.0, "RPBE": 573.0}, {"member": "TiCl4", "note": "None up to 923 K in rev-vdW-DF2, r²SCAN+rVV10, optB88-vdW and RPBE. Whether the film grows up to 400 °C in rev-vdW-DF2 is reversed if a metal atom can join or leave the film with one halogen, as at a kink. Near or below the simulated amounts of Si*, DFT's layers rebuild the face or react, so their saturation is unsure, and a real face may go on reacting."}, {"member": "TiCpCl3", "note": "None up to 923 K in rev-vdW-DF2, r²SCAN+rVV10, optB88-vdW and RPBE. The precursor's carbon has no sink in the model's main runs, so any that stays shuts the face, and limits the growth by assumption. A lack of deposition by the precursor alone, or a window's upper end, is therefore no sign that it's stable. In the other limit, if its carbon can also become graphite with no barrier, which may be too easy, the precursor alone first goes on depositing at 425 °C in rev-vdW-DF2. Near or below the simulated amounts of Cl* and Si*, DFT's layers rebuild the face or react, so their saturation is unsure, and a real face may go on reacting."}, {"member": "TiF4", "note": "TiF3 leaves as fast as its vapour pressure in the model allows at 275 to 325 °C in rev-vdW-DF2; 375 to 475 °C in r²SCAN+rVV10; 325 to 400 °C in optB88-vdW. That rate is an upper bound, and the pressure can be several powers of ten off, so any etching, onset or end of growth there is unsure. Whether the film grows up to 400 °C in rev-vdW-DF2 is reversed if a metal atom can join or leave the film with one halogen, as at a kink. Near or below the simulated amounts of Si*, DFT's layers rebuild the face or react, so their saturation is unsure, and a real face may go on reacting.", "rev-vdW-DF2": 698.0, "r²SCAN+rVV10": 773.0, "optB88-vdW": 698.0, "RPBE": 648.0}, {"member": "TiI4", "note": "With shared crowding, 698 K. TiI3 (which is assumed to be as volatile as TiBr3) leaves as fast as its vapour pressure in the model allows at 200 °C in r²SCAN+rVV10. That rate is an upper bound, and the pressure can be several powers of ten off, so any etching, onset or end of growth there is unsure. Up to 400 °C the film is etched as TiI3 (which is assumed to be as volatile as TiBr3) in only some functionals (375 to 400 °C in RPBE), so that may be their error. Near or below the simulated amounts of Si*, DFT's layers rebuild the face or react, so their saturation is unsure, and a real face may go on reacting.", "rev-vdW-DF2": 598.0, "r²SCAN+rVV10": 623.0, "optB88-vdW": 573.0, "RPBE": 523.0}], "agreement": {"all methods but RPBE": {"on_each_member's_sign": {"agree": 3, "disagree": 0}, "on_each_pair's_order": {"agree": 2, "disagree": 0, "too_close_to_tell": 1}}, "all methods": {"on_each_member's_sign": {"agree": 3, "disagree": 0}, "on_each_pair's_order": {"agree": 2, "disagree": 0, "too_close_to_tell": 1}}, "optB88-vdW against rev-vdW-DF2": {"on_each_member's_sign": {"agree": 3, "disagree": 0}, "on_each_pair's_order": {"agree": 2, "disagree": 0, "too_close_to_tell": 1}, "mean_difference": 0.0, "mean_absolute_difference_as_percent_of_the_mean_size": 2.5}, "r²SCAN+rVV10 against rev-vdW-DF2": {"on_each_member's_sign": {"agree": 2, "disagree": 0}, "on_each_pair's_order": {"agree": 1, "disagree": 0}, "mean_absolute_difference_as_percent_of_the_mean_size": 7.7}, "RPBE against rev-vdW-DF2": {"on_each_member's_sign": {"agree": 3, "disagree": 0}, "on_each_pair's_order": {"agree": 2, "disagree": 0, "too_close_to_tell": 1}, "mean_absolute_difference_as_percent_of_the_mean_size": 11.4}}}, {"quantity": "the lowest temperature at which the precursor by itself goes on depositing its metal, or a carbide, nitride, oxide or phosphide of it, in K", "methods_and_checks": ["Our own mean-field simulations of thermal ALD on one face of the film, every 25 °C from 50 to 650 °C, with rate constants from plane-wave DFT: rev-vdW-DF2's structures and vibrations, and each functional's single points. The model has only the film's own surface and buries free carbon only where a quantity says so, so it can miss the decomposition that ends a real window. It assumes that by-products never return, so that an uphill cycle can run, that a dose of Si or B limits itself, and that just one layer of a compound film can react in a cycle, and mixes freely. It also assumes that H and a co-reactant's own species don't crowd the precursor's, though in DFT's layers they do. Many windows rest on that, so a note gives rev-vdW-DF2's value with shared crowding where it differs. Each cycle has its own list of steps, whose choice can change a carbon-bearing precursor's growth hundreds of times, and decide whether there is any. A full layer can jam, since a step's products need their whole size in it, which can give a false lack of growth. Growth can be very sensitive to those sizes: making one residue 7% smaller cut one cycle's a hundredfold, and giving fragments that differ only in H their own sizes, in place of one, moved some onsets by over 200 K, in several functionals alike. Growth counts as the film's where it's near its composition, the precursor doesn't go on depositing with its residues, and no one foreign solid stays favoured, with over one atom a nm² of its foreign elements on the face, through all the doses (in unlimited growth, the precursor's) of the last cycle, or of most of the last ones where they swing. One usually is after some dose, so a real film may be impure. Growth doesn't count as self-limited where a longer dose of the precursor, or of a co-reactant with Al or Zn, was found to raise the deposit steeply, to several layers. All four functionals put every checked deposition from a halide, a carbonyl or RuO4 too far uphill, by about half of its enthalpy's mean size, so a lack of growth, or etching, may be false even where they agree. This model missed our pass mark against published processes (70% of each outcome right, and temperatures within 50 K, better than guessing their median and 75% in order). So did an earlier version, whose cases guided its changes. It ran at its own doses, on flat faces, and is fitted to no case, but wasn't built blind to any. Growth counted, self-limited or not, at any temperature that the paper tried, unless one foreign solid stayed favoured. The figures are rev-vdW-DF2's. Its new cases are too few for a pass. Of 6 processes that grew the metal, it grew it in 3, but all of those are just old cases with one more dose. In 6 that grew an oxide or a nitride, it grew no metal, but nothing else either. For 7 precursors, its temperatures of decomposition were a mean 219 K from the published ones (42% of the absolute temperature; +162 K with its sign), or 120 K (23%; +40 K) if their carbon can become graphite, against 85 K for guessing their median. Many of the published ones are only upper bounds, and one is disputed. On the old cases, which are no test of the changes, it grew the metal in 19 of the 24 that did (RPBE in 4, and rev-vdW-DF2 in 2 if every adsorbate crowds every other), and wrongly in 3 of the 11 that didn't. It was off by 78 K (16%; +58 K) in 18 lowest reported temperatures of growth, against 47 K for guessing, and by 267 K (50%; +255 K) in 8 of decomposition, or 126 K (24%; +37 K) with graphite, against 86 K. Temperatures outside 50 to 650 °C count as those ends, and without graphite 9 of the 15 precursors didn't decompose below 650 °C. Most of the processes that grew the metal burn the ligands of Ru, Rh or Ir, and none confirms the model's growth from a chloride, or of a silicide or an aluminide. The model also missed our pass mark on published processes for Co, Cu, Ni, Pt, W and four nitrides, with no silicide or aluminide among them. They were listed beforehand, but the model was then changed after runs on closely related cycles, and a few weren't calculated. In rev-vdW-DF2 it grew the metal in 13 of 15 that did (7 if every adsorbate crowds every other, and 4 in RPBE), though two of those were only a Cu precursor's own decomposition. The count stayed at 13 until more of nitrogen's steps were added, which made it 14, but that came after these results had been seen, so the gain is no test. It grew the metal in just 2 of 12 more that had been set aside as poorer tests. It grew a conducting nitride in 2 of 10 that did, and only from 450 °C. Of 28 that gave an oxide, another nitride or nothing, it wrongly grew the conductor in 11 (4 with that crowding), and nothing in 14. With O₂ or O₃ as the only co-reactant, all 12 processes of Co, Cu, Ni and W really gave oxides, but it gave the metal in 7. It was off by a mean 122 K (23% of the absolute temperature; +89 K with its sign) in 11 lowest reported temperatures of growth, most of all on the nitrides, against 79 K for guessing their median. In 11 temperatures of decomposition, many only bounds and none on Cu or Ni, it was off by 264 K (51%; +264 K), or 135 K (26%; +84 K) with graphite, against 66 K. Those figures count as 650 °C the 2 that didn't grow below that, and the 7 that didn't decompose (1 with graphite)."], "members": [{"member": "Ti(C6H6)2", "note": "No temperature can be given in rev-vdW-DF2, r²SCAN+rVV10, optB88-vdW and RPBE. The precursor's carbon has no sink in the model's main runs, so any that stays shuts the face, and limits the growth by assumption. A lack of deposition by the precursor alone, or a window's upper end, is therefore no sign that it's stable. In the other limit, if its carbon can also become graphite with no barrier, which may be too easy, the precursor alone first goes on depositing at 325 °C in rev-vdW-DF2."}, {"member": "Ti(CH3)2Cp2", "note": "No temperature can be given in rev-vdW-DF2, r²SCAN+rVV10, optB88-vdW and RPBE. The precursor's carbon has no sink in the model's main runs, so any that stays shuts the face, and limits the growth by assumption. A lack of deposition by the precursor alone, or a window's upper end, is therefore no sign that it's stable. In the other limit, if its carbon can also become graphite with no barrier, which may be too easy, the precursor alone first goes on depositing at 375 °C in rev-vdW-DF2."}, {"member": "Ti(CH3)Cl3", "note": "No temperature can be given in rev-vdW-DF2 and r²SCAN+rVV10. With shared crowding, 523 K. Any metal from the precursor by itself grows at this compound face's rates, though it would soon cover the face, so such growth may be false. The precursor's carbon has no sink in the model's main runs, so any that stays shuts the face, and limits the growth by assumption. A lack of deposition by the precursor alone, or a window's upper end, is therefore no sign that it's stable. In the other limit, if its carbon can also become graphite with no barrier, which may be too easy, the precursor alone first goes on depositing at 275 °C in rev-vdW-DF2. TiCl3 leaves as fast as its vapour pressure in the model allows at 200 to 225 °C in r²SCAN+rVV10; 225 to 250 °C in optB88-vdW. That rate is an upper bound, and the pressure can be several powers of ten off, so any etching, onset or end of growth there is unsure.", "optB88-vdW": 573.0, "RPBE": 598.0}, {"member": "Ti(CH3CH(CH3)O)4", "note": "No temperature can be given in rev-vdW-DF2 and r²SCAN+rVV10. With shared crowding, 823 K. Any metal from the precursor by itself grows at this compound face's rates, though it would soon cover the face, so such growth may be false. The precursor's carbon has no sink in the model's main runs, so any that stays shuts the face, and limits the growth by assumption. A lack of deposition by the precursor alone, or a window's upper end, is therefore no sign that it's stable. In the other limit, if its carbon can also become graphite with no barrier, which may be too easy, the precursor alone first goes on depositing at 300 °C in rev-vdW-DF2.", "optB88-vdW": 898.0, "RPBE": 573.0}, {"member": "Ti(N(CH3)2)2Cl2", "note": "No temperature can be given in RPBE. With shared crowding, 823 K. Any metal from the precursor by itself grows at this compound face's rates, though it would soon cover the face, so such growth may be false. The precursor's carbon has no sink in the model's main runs, so any that stays shuts the face, and limits the growth by assumption. A lack of deposition by the precursor alone, or a window's upper end, is therefore no sign that it's stable. In the other limit, if its carbon can also become graphite with no barrier, which may be too easy, the precursor alone first goes on depositing at 500 °C in rev-vdW-DF2.", "rev-vdW-DF2": 773.0, "r²SCAN+rVV10": 848.0, "optB88-vdW": 823.0}, {"member": "Ti(N(CH3)2)3Cp", "note": "No temperature can be given in rev-vdW-DF2, r²SCAN+rVV10, optB88-vdW and RPBE. As the precursor lands, a ligand already lets go of much of its hold on the metal, so its binding includes that, and its first barriers aren't those of the whole molecule. Whether a search finds such a form is partly chance, and can make similar precursors' binding differ by over 2 eV. The precursor's carbon has no sink in the model's main runs, so any that stays shuts the face, and limits the growth by assumption. A lack of deposition by the precursor alone, or a window's upper end, is therefore no sign that it's stable. In the other limit, if its carbon can also become graphite with no barrier, which may be too easy, the precursor alone first goes on depositing at 400 °C in rev-vdW-DF2."}, {"member": "Ti(N(CH3)2)4", "note": "No temperature can be given in rev-vdW-DF2, r²SCAN+rVV10, optB88-vdW and RPBE. The precursor's carbon has no sink in the model's main runs, so any that stays shuts the face, and limits the growth by assumption. A lack of deposition by the precursor alone, or a window's upper end, is therefore no sign that it's stable. In the other limit, if its carbon can also become graphite with no barrier, which may be too easy, the precursor alone first goes on depositing at 375 °C in rev-vdW-DF2."}, {"member": "TiBr4", "note": "None up to 923 K in rev-vdW-DF2, r²SCAN+rVV10, optB88-vdW and RPBE."}, {"member": "TiCl4", "note": "None up to 923 K in rev-vdW-DF2, r²SCAN+rVV10, optB88-vdW and RPBE. "}, {"member": "TiCpCl3", "note": "No temperature can be given in rev-vdW-DF2, r²SCAN+rVV10, optB88-vdW and RPBE. The precursor's carbon has no sink in the model's main runs, so any that stays shuts the face, and limits the growth by assumption. A lack of deposition by the precursor alone, or a window's upper end, is therefore no sign that it's stable. In the other limit, if its carbon can also become graphite with no barrier, which may be too easy, the precursor alone first goes on depositing at 425 °C in rev-vdW-DF2. Near or below the simulated amounts of Cl*, DFT's layers rebuild the face or react, so their saturation is unsure, and a real face may go on reacting."}, {"member": "TiF4", "note": "None up to 923 K in rev-vdW-DF2, r²SCAN+rVV10, optB88-vdW and RPBE. TiF3 leaves as fast as its vapour pressure in the model allows at 375 to 400 °C in r²SCAN+rVV10; 325 °C in optB88-vdW. That rate is an upper bound, and the pressure can be several powers of ten off, so any etching, onset or end of growth there is unsure."}, {"member": "TiI4", "note": "None up to 923 K in rev-vdW-DF2, r²SCAN+rVV10, optB88-vdW and RPBE."}], "agreement": {"all methods but RPBE": {"on_each_member's_sign": {"agree": 1, "disagree": 0}, "on_each_pair's_order": {"agree": 0, "disagree": 0}}, "all methods": {"on_each_member's_sign": {"agree": 3, "disagree": 0}, "on_each_pair's_order": {"agree": 0, "disagree": 0, "too_close_to_tell": 1}}, "RPBE against optB88-vdW": {"on_each_member's_sign": {"agree": 2, "disagree": 0}, "on_each_pair's_order": {"agree": 0, "disagree": 0, "too_close_to_tell": 1}, "mean_difference": -150.0, "mean_absolute_difference_as_percent_of_the_mean_size": 23.8, "mean_absolute_difference_in_changes_between_members_as_percent_of_their_mean_size": 107.7}}}, {"quantity": "the lowest temperature at which one dose of the precursor by itself leaves a C atom a nm² in broken ligands, in K", "methods_and_checks": ["Our own mean-field simulations of thermal ALD on one face of the film, every 25 °C from 50 to 650 °C, with rate constants from plane-wave DFT: rev-vdW-DF2's structures and vibrations, and each functional's single points. The model has only the film's own surface and buries free carbon only where a quantity says so, so it can miss the decomposition that ends a real window. It assumes that by-products never return, so that an uphill cycle can run, that a dose of Si or B limits itself, and that just one layer of a compound film can react in a cycle, and mixes freely. It also assumes that H and a co-reactant's own species don't crowd the precursor's, though in DFT's layers they do. Many windows rest on that, so a note gives rev-vdW-DF2's value with shared crowding where it differs. Each cycle has its own list of steps, whose choice can change a carbon-bearing precursor's growth hundreds of times, and decide whether there is any. A full layer can jam, since a step's products need their whole size in it, which can give a false lack of growth. Growth can be very sensitive to those sizes: making one residue 7% smaller cut one cycle's a hundredfold, and giving fragments that differ only in H their own sizes, in place of one, moved some onsets by over 200 K, in several functionals alike. Growth counts as the film's where it's near its composition, the precursor doesn't go on depositing with its residues, and no one foreign solid stays favoured, with over one atom a nm² of its foreign elements on the face, through all the doses (in unlimited growth, the precursor's) of the last cycle, or of most of the last ones where they swing. One usually is after some dose, so a real film may be impure. Growth doesn't count as self-limited where a longer dose of the precursor, or of a co-reactant with Al or Zn, was found to raise the deposit steeply, to several layers. All four functionals put every checked deposition from a halide, a carbonyl or RuO4 too far uphill, by about half of its enthalpy's mean size, so a lack of growth, or etching, may be false even where they agree. This model missed our pass mark against published processes (70% of each outcome right, and temperatures within 50 K, better than guessing their median and 75% in order). So did an earlier version, whose cases guided its changes. It ran at its own doses, on flat faces, and is fitted to no case, but wasn't built blind to any. Growth counted, self-limited or not, at any temperature that the paper tried, unless one foreign solid stayed favoured. The figures are rev-vdW-DF2's. Its new cases are too few for a pass. Of 6 processes that grew the metal, it grew it in 3, but all of those are just old cases with one more dose. In 6 that grew an oxide or a nitride, it grew no metal, but nothing else either. For 7 precursors, its temperatures of decomposition were a mean 219 K from the published ones (42% of the absolute temperature; +162 K with its sign), or 120 K (23%; +40 K) if their carbon can become graphite, against 85 K for guessing their median. Many of the published ones are only upper bounds, and one is disputed. On the old cases, which are no test of the changes, it grew the metal in 19 of the 24 that did (RPBE in 4, and rev-vdW-DF2 in 2 if every adsorbate crowds every other), and wrongly in 3 of the 11 that didn't. It was off by 78 K (16%; +58 K) in 18 lowest reported temperatures of growth, against 47 K for guessing, and by 267 K (50%; +255 K) in 8 of decomposition, or 126 K (24%; +37 K) with graphite, against 86 K. Temperatures outside 50 to 650 °C count as those ends, and without graphite 9 of the 15 precursors didn't decompose below 650 °C. Most of the processes that grew the metal burn the ligands of Ru, Rh or Ir, and none confirms the model's growth from a chloride, or of a silicide or an aluminide. The model also missed our pass mark on published processes for Co, Cu, Ni, Pt, W and four nitrides, with no silicide or aluminide among them. They were listed beforehand, but the model was then changed after runs on closely related cycles, and a few weren't calculated. In rev-vdW-DF2 it grew the metal in 13 of 15 that did (7 if every adsorbate crowds every other, and 4 in RPBE), though two of those were only a Cu precursor's own decomposition. The count stayed at 13 until more of nitrogen's steps were added, which made it 14, but that came after these results had been seen, so the gain is no test. It grew the metal in just 2 of 12 more that had been set aside as poorer tests. It grew a conducting nitride in 2 of 10 that did, and only from 450 °C. Of 28 that gave an oxide, another nitride or nothing, it wrongly grew the conductor in 11 (4 with that crowding), and nothing in 14. With O₂ or O₃ as the only co-reactant, all 12 processes of Co, Cu, Ni and W really gave oxides, but it gave the metal in 7. It was off by a mean 122 K (23% of the absolute temperature; +89 K with its sign) in 11 lowest reported temperatures of growth, most of all on the nitrides, against 79 K for guessing their median. In 11 temperatures of decomposition, many only bounds and none on Cu or Ni, it was off by 264 K (51%; +264 K), or 135 K (26%; +84 K) with graphite, against 66 K. Those figures count as 650 °C the 2 that didn't grow below that, and the 7 that didn't decompose (1 with graphite)."], "members": [{"member": "Ti(C6H6)2", "note": "None up to 923 K in RPBE. Perhaps lower in rev-vdW-DF2, r²SCAN+rVV10 and optB88-vdW. The precursor's carbon has no sink in the model's main runs, so any that stays shuts the face, and limits the growth by assumption. A lack of deposition by the precursor alone, or a window's upper end, is therefore no sign that it's stable. In the other limit, if its carbon can also become graphite with no barrier, which may be too easy, the precursor alone first goes on depositing at 325 °C in rev-vdW-DF2.", "rev-vdW-DF2": 323.0, "r²SCAN+rVV10": 323.0, "optB88-vdW": 323.0}, {"member": "Ti(CH3)2Cp2", "note": "Perhaps lower in rev-vdW-DF2, r²SCAN+rVV10, optB88-vdW and RPBE. The precursor's carbon has no sink in the model's main runs, so any that stays shuts the face, and limits the growth by assumption. A lack of deposition by the precursor alone, or a window's upper end, is therefore no sign that it's stable. In the other limit, if its carbon can also become graphite with no barrier, which may be too easy, the precursor alone first goes on depositing at 375 °C in rev-vdW-DF2.", "rev-vdW-DF2": 323.0, "r²SCAN+rVV10": 323.0, "optB88-vdW": 323.0, "RPBE": 323.0}, {"member": "Ti(CH3)Cl3", "note": "Perhaps lower in rev-vdW-DF2, r²SCAN+rVV10, optB88-vdW and RPBE. Any metal from the precursor by itself grows at this compound face's rates, though it would soon cover the face, so such growth may be false. The precursor's carbon has no sink in the model's main runs, so any that stays shuts the face, and limits the growth by assumption. A lack of deposition by the precursor alone, or a window's upper end, is therefore no sign that it's stable. In the other limit, if its carbon can also become graphite with no barrier, which may be too easy, the precursor alone first goes on depositing at 275 °C in rev-vdW-DF2. TiCl3 leaves as fast as its vapour pressure in the model allows at 200 to 225 °C in r²SCAN+rVV10; 225 to 250 °C in optB88-vdW. That rate is an upper bound, and the pressure can be several powers of ten off, so any etching, onset or end of growth there is unsure.", "rev-vdW-DF2": 323.0, "r²SCAN+rVV10": 323.0, "optB88-vdW": 323.0, "RPBE": 323.0}, {"member": "Ti(CH3CH(CH3)O)4", "note": "Perhaps lower in rev-vdW-DF2, r²SCAN+rVV10 and optB88-vdW. With shared crowding, 498 K. Any metal from the precursor by itself grows at this compound face's rates, though it would soon cover the face, so such growth may be false. The precursor's carbon has no sink in the model's main runs, so any that stays shuts the face, and limits the growth by assumption. A lack of deposition by the precursor alone, or a window's upper end, is therefore no sign that it's stable. In the other limit, if its carbon can also become graphite with no barrier, which may be too easy, the precursor alone first goes on depositing at 300 °C in rev-vdW-DF2.", "rev-vdW-DF2": 323.0, "r²SCAN+rVV10": 323.0, "optB88-vdW": 323.0, "RPBE": 648.0}, {"member": "Ti(N(CH3)2)2Cl2", "note": "Perhaps lower in rev-vdW-DF2, r²SCAN+rVV10, optB88-vdW and RPBE. Any metal from the precursor by itself grows at this compound face's rates, though it would soon cover the face, so such growth may be false. The precursor's carbon has no sink in the model's main runs, so any that stays shuts the face, and limits the growth by assumption. A lack of deposition by the precursor alone, or a window's upper end, is therefore no sign that it's stable. In the other limit, if its carbon can also become graphite with no barrier, which may be too easy, the precursor alone first goes on depositing at 500 °C in rev-vdW-DF2.", "rev-vdW-DF2": 323.0, "r²SCAN+rVV10": 323.0, "optB88-vdW": 323.0, "RPBE": 323.0}, {"member": "Ti(N(CH3)2)3Cp", "note": "None up to 923 K in RPBE. Perhaps lower in rev-vdW-DF2, r²SCAN+rVV10 and optB88-vdW. As the precursor lands, a ligand already lets go of much of its hold on the metal, so its binding includes that, and its first barriers aren't those of the whole molecule. Whether a search finds such a form is partly chance, and can make similar precursors' binding differ by over 2 eV. The precursor's carbon has no sink in the model's main runs, so any that stays shuts the face, and limits the growth by assumption. A lack of deposition by the precursor alone, or a window's upper end, is therefore no sign that it's stable. In the other limit, if its carbon can also become graphite with no barrier, which may be too easy, the precursor alone first goes on depositing at 400 °C in rev-vdW-DF2.", "rev-vdW-DF2": 323.0, "r²SCAN+rVV10": 323.0, "optB88-vdW": 323.0}, {"member": "Ti(N(CH3)2)4", "note": "None up to 923 K in RPBE. Perhaps lower in rev-vdW-DF2, r²SCAN+rVV10 and optB88-vdW. The precursor's carbon has no sink in the model's main runs, so any that stays shuts the face, and limits the growth by assumption. A lack of deposition by the precursor alone, or a window's upper end, is therefore no sign that it's stable. In the other limit, if its carbon can also become graphite with no barrier, which may be too easy, the precursor alone first goes on depositing at 375 °C in rev-vdW-DF2.", "rev-vdW-DF2": 323.0, "r²SCAN+rVV10": 323.0, "optB88-vdW": 323.0}, {"member": "TiCpCl3", "note": "With shared crowding, 573 K. The precursor's carbon has no sink in the model's main runs, so any that stays shuts the face, and limits the growth by assumption. A lack of deposition by the precursor alone, or a window's upper end, is therefore no sign that it's stable. In the other limit, if its carbon can also become graphite with no barrier, which may be too easy, the precursor alone first goes on depositing at 425 °C in rev-vdW-DF2. Near or below the simulated amounts of Cl*, DFT's layers rebuild the face or react, so their saturation is unsure, and a real face may go on reacting.", "rev-vdW-DF2": 423.0, "r²SCAN+rVV10": 473.0, "optB88-vdW": 423.0, "RPBE": 573.0}], "agreement": {"all methods but RPBE": {"on_each_member's_sign": {"agree": 8, "disagree": 0}, "on_each_pair's_order": {"agree": 7, "disagree": 0, "too_close_to_tell": 21}}, "all methods": {"on_each_member's_sign": {"agree": 8, "disagree": 0}, "on_each_pair's_order": {"agree": 6, "disagree": 1, "too_close_to_tell": 21}}, "r²SCAN+rVV10 against rev-vdW-DF2": {"on_each_member's_sign": {"agree": 8, "disagree": 0}, "on_each_pair's_order": {"agree": 7, "disagree": 0, "too_close_to_tell": 21}, "mean_difference": 6.25, "mean_absolute_difference_as_percent_of_the_mean_size": 1.9, "mean_absolute_difference_in_changes_between_members_as_percent_of_their_mean_size": null}, "optB88-vdW against rev-vdW-DF2": {"on_each_member's_sign": {"agree": 8, "disagree": 0}, "on_each_pair's_order": {"agree": 7, "disagree": 0, "too_close_to_tell": 21}, "mean_difference": 0.0, "mean_absolute_difference_as_percent_of_the_mean_size": 0.0, "mean_absolute_difference_in_changes_between_members_as_percent_of_their_mean_size": null}, "RPBE against rev-vdW-DF2": {"on_each_member's_sign": {"agree": 5, "disagree": 0}, "on_each_pair's_order": {"agree": 3, "disagree": 1, "too_close_to_tell": 6}, "mean_difference": 95.0, "mean_absolute_difference_as_percent_of_the_mean_size": 27.7, "mean_absolute_difference_in_changes_between_members_as_percent_of_their_mean_size": 400.0}}}, {"quantity": "the lowest temperature at which the precursor by itself goes on depositing if its carbon can also become graphite with no barrier, in K", "methods_and_checks": ["Our own mean-field simulations of thermal ALD on one face of the film, every 25 °C from 50 to 650 °C, with rate constants from plane-wave DFT: rev-vdW-DF2's structures and vibrations, and each functional's single points. The model has only the film's own surface and buries free carbon only where a quantity says so, so it can miss the decomposition that ends a real window. It assumes that by-products never return, so that an uphill cycle can run, that a dose of Si or B limits itself, and that just one layer of a compound film can react in a cycle, and mixes freely. It also assumes that H and a co-reactant's own species don't crowd the precursor's, though in DFT's layers they do. Many windows rest on that, so a note gives rev-vdW-DF2's value with shared crowding where it differs. Each cycle has its own list of steps, whose choice can change a carbon-bearing precursor's growth hundreds of times, and decide whether there is any. A full layer can jam, since a step's products need their whole size in it, which can give a false lack of growth. Growth can be very sensitive to those sizes: making one residue 7% smaller cut one cycle's a hundredfold, and giving fragments that differ only in H their own sizes, in place of one, moved some onsets by over 200 K, in several functionals alike. Growth counts as the film's where it's near its composition, the precursor doesn't go on depositing with its residues, and no one foreign solid stays favoured, with over one atom a nm² of its foreign elements on the face, through all the doses (in unlimited growth, the precursor's) of the last cycle, or of most of the last ones where they swing. One usually is after some dose, so a real film may be impure. Growth doesn't count as self-limited where a longer dose of the precursor, or of a co-reactant with Al or Zn, was found to raise the deposit steeply, to several layers. All four functionals put every checked deposition from a halide, a carbonyl or RuO4 too far uphill, by about half of its enthalpy's mean size, so a lack of growth, or etching, may be false even where they agree. This model missed our pass mark against published processes (70% of each outcome right, and temperatures within 50 K, better than guessing their median and 75% in order). So did an earlier version, whose cases guided its changes. It ran at its own doses, on flat faces, and is fitted to no case, but wasn't built blind to any. Growth counted, self-limited or not, at any temperature that the paper tried, unless one foreign solid stayed favoured. The figures are rev-vdW-DF2's. Its new cases are too few for a pass. Of 6 processes that grew the metal, it grew it in 3, but all of those are just old cases with one more dose. In 6 that grew an oxide or a nitride, it grew no metal, but nothing else either. For 7 precursors, its temperatures of decomposition were a mean 219 K from the published ones (42% of the absolute temperature; +162 K with its sign), or 120 K (23%; +40 K) if their carbon can become graphite, against 85 K for guessing their median. Many of the published ones are only upper bounds, and one is disputed. On the old cases, which are no test of the changes, it grew the metal in 19 of the 24 that did (RPBE in 4, and rev-vdW-DF2 in 2 if every adsorbate crowds every other), and wrongly in 3 of the 11 that didn't. It was off by 78 K (16%; +58 K) in 18 lowest reported temperatures of growth, against 47 K for guessing, and by 267 K (50%; +255 K) in 8 of decomposition, or 126 K (24%; +37 K) with graphite, against 86 K. Temperatures outside 50 to 650 °C count as those ends, and without graphite 9 of the 15 precursors didn't decompose below 650 °C. Most of the processes that grew the metal burn the ligands of Ru, Rh or Ir, and none confirms the model's growth from a chloride, or of a silicide or an aluminide. The model also missed our pass mark on published processes for Co, Cu, Ni, Pt, W and four nitrides, with no silicide or aluminide among them. They were listed beforehand, but the model was then changed after runs on closely related cycles, and a few weren't calculated. In rev-vdW-DF2 it grew the metal in 13 of 15 that did (7 if every adsorbate crowds every other, and 4 in RPBE), though two of those were only a Cu precursor's own decomposition. The count stayed at 13 until more of nitrogen's steps were added, which made it 14, but that came after these results had been seen, so the gain is no test. It grew the metal in just 2 of 12 more that had been set aside as poorer tests. It grew a conducting nitride in 2 of 10 that did, and only from 450 °C. Of 28 that gave an oxide, another nitride or nothing, it wrongly grew the conductor in 11 (4 with that crowding), and nothing in 14. With O₂ or O₃ as the only co-reactant, all 12 processes of Co, Cu, Ni and W really gave oxides, but it gave the metal in 7. It was off by a mean 122 K (23% of the absolute temperature; +89 K with its sign) in 11 lowest reported temperatures of growth, most of all on the nitrides, against 79 K for guessing their median. In 11 temperatures of decomposition, many only bounds and none on Cu or Ni, it was off by 264 K (51%; +264 K), or 135 K (26%; +84 K) with graphite, against 66 K. Those figures count as 650 °C the 2 that didn't grow below that, and the 7 that didn't decompose (1 with graphite)."], "members": [{"member": "Ti(C6H6)2", "note": "No temperature can be given in RPBE. With shared crowding, 623 K. The precursor's carbon has no sink in the model's main runs, so any that stays shuts the face, and limits the growth by assumption. A lack of deposition by the precursor alone, or a window's upper end, is therefore no sign that it's stable. In the other limit, if its carbon can also become graphite with no barrier, which may be too easy, the precursor alone first goes on depositing at 325 °C in rev-vdW-DF2.", "rev-vdW-DF2": 598.0, "r²SCAN+rVV10": 623.0, "optB88-vdW": 598.0}, {"member": "Ti(CH3)2Cp2", "note": "The precursor's carbon has no sink in the model's main runs, so any that stays shuts the face, and limits the growth by assumption. A lack of deposition by the precursor alone, or a window's upper end, is therefore no sign that it's stable. In the other limit, if its carbon can also become graphite with no barrier, which may be too easy, the precursor alone first goes on depositing at 375 °C in rev-vdW-DF2.", "rev-vdW-DF2": 648.0, "r²SCAN+rVV10": 673.0, "optB88-vdW": 623.0, "RPBE": 773.0}, {"member": "Ti(CH3)Cl3", "note": "With shared crowding, 498 K. Any metal from the precursor by itself grows at this compound face's rates, though it would soon cover the face, so such growth may be false. The precursor's carbon has no sink in the model's main runs, so any that stays shuts the face, and limits the growth by assumption. A lack of deposition by the precursor alone, or a window's upper end, is therefore no sign that it's stable. In the other limit, if its carbon can also become graphite with no barrier, which may be too easy, the precursor alone first goes on depositing at 275 °C in rev-vdW-DF2. TiCl3 leaves as fast as its vapour pressure in the model allows at 200 to 225 °C in r²SCAN+rVV10; 225 to 250 °C in optB88-vdW. That rate is an upper bound, and the pressure can be several powers of ten off, so any etching, onset or end of growth there is unsure.", "rev-vdW-DF2": 548.0, "r²SCAN+rVV10": 548.0, "optB88-vdW": 548.0, "RPBE": 598.0}, {"member": "Ti(CH3CH(CH3)O)4", "note": "Any metal from the precursor by itself grows at this compound face's rates, though it would soon cover the face, so such growth may be false. The precursor's carbon has no sink in the model's main runs, so any that stays shuts the face, and limits the growth by assumption. A lack of deposition by the precursor alone, or a window's upper end, is therefore no sign that it's stable. In the other limit, if its carbon can also become graphite with no barrier, which may be too easy, the precursor alone first goes on depositing at 300 °C in rev-vdW-DF2.", "rev-vdW-DF2": 573.0, "r²SCAN+rVV10": 723.0, "optB88-vdW": 548.0, "RPBE": 523.0}, {"member": "Ti(N(CH3)2)2Cl2", "note": "No temperature can be given in RPBE. With shared crowding, 823 K. Any metal from the precursor by itself grows at this compound face's rates, though it would soon cover the face, so such growth may be false. The precursor's carbon has no sink in the model's main runs, so any that stays shuts the face, and limits the growth by assumption. A lack of deposition by the precursor alone, or a window's upper end, is therefore no sign that it's stable. In the other limit, if its carbon can also become graphite with no barrier, which may be too easy, the precursor alone first goes on depositing at 500 °C in rev-vdW-DF2.", "rev-vdW-DF2": 773.0, "r²SCAN+rVV10": 773.0, "optB88-vdW": 823.0}, {"member": "Ti(N(CH3)2)3Cp", "note": "No temperature can be given in RPBE. As the precursor lands, a ligand already lets go of much of its hold on the metal, so its binding includes that, and its first barriers aren't those of the whole molecule. Whether a search finds such a form is partly chance, and can make similar precursors' binding differ by over 2 eV. The precursor's carbon has no sink in the model's main runs, so any that stays shuts the face, and limits the growth by assumption. A lack of deposition by the precursor alone, or a window's upper end, is therefore no sign that it's stable. In the other limit, if its carbon can also become graphite with no barrier, which may be too easy, the precursor alone first goes on depositing at 400 °C in rev-vdW-DF2.", "rev-vdW-DF2": 673.0, "r²SCAN+rVV10": 898.0, "optB88-vdW": 648.0}, {"member": "Ti(N(CH3)2)4", "note": "No temperature can be given in RPBE. With shared crowding, 623 K. The precursor's carbon has no sink in the model's main runs, so any that stays shuts the face, and limits the growth by assumption. A lack of deposition by the precursor alone, or a window's upper end, is therefore no sign that it's stable. In the other limit, if its carbon can also become graphite with no barrier, which may be too easy, the precursor alone first goes on depositing at 375 °C in rev-vdW-DF2.", "rev-vdW-DF2": 648.0, "r²SCAN+rVV10": 923.0, "optB88-vdW": 673.0}, {"member": "TiCpCl3", "note": "The precursor's carbon has no sink in the model's main runs, so any that stays shuts the face, and limits the growth by assumption. A lack of deposition by the precursor alone, or a window's upper end, is therefore no sign that it's stable. In the other limit, if its carbon can also become graphite with no barrier, which may be too easy, the precursor alone first goes on depositing at 425 °C in rev-vdW-DF2. Near or below the simulated amounts of Cl*, DFT's layers rebuild the face or react, so their saturation is unsure, and a real face may go on reacting.", "rev-vdW-DF2": 698.0, "r²SCAN+rVV10": 748.0, "optB88-vdW": 698.0, "RPBE": 748.0}], "agreement": {"all methods but RPBE": {"on_each_member's_sign": {"agree": 8, "disagree": 0}, "on_each_pair's_order": {"agree": 15, "disagree": 6, "too_close_to_tell": 7}}, "all methods": {"on_each_member's_sign": {"agree": 8, "disagree": 0}, "on_each_pair's_order": {"agree": 14, "disagree": 7, "too_close_to_tell": 7}}, "r²SCAN+rVV10 against rev-vdW-DF2": {"on_each_member's_sign": {"agree": 8, "disagree": 0}, "on_each_pair's_order": {"agree": 16, "disagree": 4, "too_close_to_tell": 8}, "mean_difference": 93.8, "mean_absolute_difference_as_percent_of_the_mean_size": 14.5, "mean_absolute_difference_in_changes_between_members_as_percent_of_their_mean_size": 142.3}, "optB88-vdW against rev-vdW-DF2": {"on_each_member's_sign": {"agree": 8, "disagree": 0}, "on_each_pair's_order": {"agree": 20, "disagree": 0, "too_close_to_tell": 8}, "mean_difference": 0.0, "mean_absolute_difference_as_percent_of_the_mean_size": 2.9, "mean_absolute_difference_in_changes_between_members_as_percent_of_their_mean_size": 35.1}, "RPBE against rev-vdW-DF2": {"on_each_member's_sign": {"agree": 4, "disagree": 0}, "on_each_pair's_order": {"agree": 4, "disagree": 0, "too_close_to_tell": 2}, "mean_difference": 43.8, "mean_absolute_difference_as_percent_of_the_mean_size": 11.1}}}, {"quantity": "the width of the film's window of self-limited growth up to 400 °C, in K (25 for each temperature in it)", "methods_and_checks": ["Our own mean-field simulations of thermal ALD on one face of the film, every 25 °C from 50 to 650 °C, with rate constants from plane-wave DFT: rev-vdW-DF2's structures and vibrations, and each functional's single points. The model has only the film's own surface and buries free carbon only where a quantity says so, so it can miss the decomposition that ends a real window. It assumes that by-products never return, so that an uphill cycle can run, that a dose of Si or B limits itself, and that just one layer of a compound film can react in a cycle, and mixes freely. It also assumes that H and a co-reactant's own species don't crowd the precursor's, though in DFT's layers they do. Many windows rest on that, so a note gives rev-vdW-DF2's value with shared crowding where it differs. Each cycle has its own list of steps, whose choice can change a carbon-bearing precursor's growth hundreds of times, and decide whether there is any. A full layer can jam, since a step's products need their whole size in it, which can give a false lack of growth. Growth can be very sensitive to those sizes: making one residue 7% smaller cut one cycle's a hundredfold, and giving fragments that differ only in H their own sizes, in place of one, moved some onsets by over 200 K, in several functionals alike. Growth counts as the film's where it's near its composition, the precursor doesn't go on depositing with its residues, and no one foreign solid stays favoured, with over one atom a nm² of its foreign elements on the face, through all the doses (in unlimited growth, the precursor's) of the last cycle, or of most of the last ones where they swing. One usually is after some dose, so a real film may be impure. Growth doesn't count as self-limited where a longer dose of the precursor, or of a co-reactant with Al or Zn, was found to raise the deposit steeply, to several layers. All four functionals put every checked deposition from a halide, a carbonyl or RuO4 too far uphill, by about half of its enthalpy's mean size, so a lack of growth, or etching, may be false even where they agree. This model missed our pass mark against published processes (70% of each outcome right, and temperatures within 50 K, better than guessing their median and 75% in order). So did an earlier version, whose cases guided its changes. It ran at its own doses, on flat faces, and is fitted to no case, but wasn't built blind to any. Growth counted, self-limited or not, at any temperature that the paper tried, unless one foreign solid stayed favoured. The figures are rev-vdW-DF2's. Its new cases are too few for a pass. Of 6 processes that grew the metal, it grew it in 3, but all of those are just old cases with one more dose. In 6 that grew an oxide or a nitride, it grew no metal, but nothing else either. For 7 precursors, its temperatures of decomposition were a mean 219 K from the published ones (42% of the absolute temperature; +162 K with its sign), or 120 K (23%; +40 K) if their carbon can become graphite, against 85 K for guessing their median. Many of the published ones are only upper bounds, and one is disputed. On the old cases, which are no test of the changes, it grew the metal in 19 of the 24 that did (RPBE in 4, and rev-vdW-DF2 in 2 if every adsorbate crowds every other), and wrongly in 3 of the 11 that didn't. It was off by 78 K (16%; +58 K) in 18 lowest reported temperatures of growth, against 47 K for guessing, and by 267 K (50%; +255 K) in 8 of decomposition, or 126 K (24%; +37 K) with graphite, against 86 K. Temperatures outside 50 to 650 °C count as those ends, and without graphite 9 of the 15 precursors didn't decompose below 650 °C. Most of the processes that grew the metal burn the ligands of Ru, Rh or Ir, and none confirms the model's growth from a chloride, or of a silicide or an aluminide. The model also missed our pass mark on published processes for Co, Cu, Ni, Pt, W and four nitrides, with no silicide or aluminide among them. They were listed beforehand, but the model was then changed after runs on closely related cycles, and a few weren't calculated. In rev-vdW-DF2 it grew the metal in 13 of 15 that did (7 if every adsorbate crowds every other, and 4 in RPBE), though two of those were only a Cu precursor's own decomposition. The count stayed at 13 until more of nitrogen's steps were added, which made it 14, but that came after these results had been seen, so the gain is no test. It grew the metal in just 2 of 12 more that had been set aside as poorer tests. It grew a conducting nitride in 2 of 10 that did, and only from 450 °C. Of 28 that gave an oxide, another nitride or nothing, it wrongly grew the conductor in 11 (4 with that crowding), and nothing in 14. With O₂ or O₃ as the only co-reactant, all 12 processes of Co, Cu, Ni and W really gave oxides, but it gave the metal in 7. It was off by a mean 122 K (23% of the absolute temperature; +89 K with its sign) in 11 lowest reported temperatures of growth, most of all on the nitrides, against 79 K for guessing their median. In 11 temperatures of decomposition, many only bounds and none on Cu or Ni, it was off by 264 K (51%; +264 K), or 135 K (26%; +84 K) with graphite, against 66 K. Those figures count as 650 °C the 2 that didn't grow below that, and the 7 that didn't decompose (1 with graphite)."], "members": [{"member": "Ti(C6H6)2", "note": "The precursor's carbon has no sink in the model's main runs, so any that stays shuts the face, and limits the growth by assumption. A lack of deposition by the precursor alone, or a window's upper end, is therefore no sign that it's stable. In the other limit, if its carbon can also become graphite with no barrier, which may be too easy, the precursor alone first goes on depositing at 325 °C in rev-vdW-DF2. Near or below the simulated amounts of Si*, DFT's layers rebuild the face or react, so their saturation is unsure, and a real face may go on reacting.", "rev-vdW-DF2": 0.0, "r²SCAN+rVV10": 0.0, "optB88-vdW": 0.0, "RPBE": 0.0}, {"member": "Ti(CH3)2Cp2", "note": "The precursor's carbon has no sink in the model's main runs, so any that stays shuts the face, and limits the growth by assumption. A lack of deposition by the precursor alone, or a window's upper end, is therefore no sign that it's stable. In the other limit, if its carbon can also become graphite with no barrier, which may be too easy, the precursor alone first goes on depositing at 375 °C in rev-vdW-DF2. Near or below the simulated amounts of Si*, DFT's layers rebuild the face or react, so their saturation is unsure, and a real face may go on reacting.", "rev-vdW-DF2": 0.0, "r²SCAN+rVV10": 0.0, "optB88-vdW": 0.0, "RPBE": 0.0}, {"member": "Ti(CH3)Cl3", "note": "Any metal from the precursor by itself grows at this compound face's rates, though it would soon cover the face, so such growth may be false. The precursor's carbon has no sink in the model's main runs, so any that stays shuts the face, and limits the growth by assumption. A lack of deposition by the precursor alone, or a window's upper end, is therefore no sign that it's stable. In the other limit, if its carbon can also become graphite with no barrier, which may be too easy, the precursor alone first goes on depositing at 275 °C in rev-vdW-DF2. TiCl3 leaves as fast as its vapour pressure in the model allows at 200 to 225 °C in r²SCAN+rVV10; 225 to 250 °C in optB88-vdW. That rate is an upper bound, and the pressure can be several powers of ten off, so any etching, onset or end of growth there is unsure. Near or below the simulated amounts of Si*, DFT's layers rebuild the face or react, so their saturation is unsure, and a real face may go on reacting.", "rev-vdW-DF2": 0.0, "r²SCAN+rVV10": 0.0, "optB88-vdW": 0.0, "RPBE": 0.0}, {"member": "Ti(CH3CH(CH3)O)4", "note": "Any metal from the precursor by itself grows at this compound face's rates, though it would soon cover the face, so such growth may be false. The precursor's carbon has no sink in the model's main runs, so any that stays shuts the face, and limits the growth by assumption. A lack of deposition by the precursor alone, or a window's upper end, is therefore no sign that it's stable. In the other limit, if its carbon can also become graphite with no barrier, which may be too easy, the precursor alone first goes on depositing at 300 °C in rev-vdW-DF2. Near or below the simulated amounts of Si*, DFT's layers rebuild the face or react, so their saturation is unsure, and a real face may go on reacting.", "rev-vdW-DF2": 0.0, "r²SCAN+rVV10": 0.0, "optB88-vdW": 0.0, "RPBE": 0.0}, {"member": "Ti(N(CH3)2)2Cl2", "note": "Any metal from the precursor by itself grows at this compound face's rates, though it would soon cover the face, so such growth may be false. The precursor's carbon has no sink in the model's main runs, so any that stays shuts the face, and limits the growth by assumption. A lack of deposition by the precursor alone, or a window's upper end, is therefore no sign that it's stable. In the other limit, if its carbon can also become graphite with no barrier, which may be too easy, the precursor alone first goes on depositing at 500 °C in rev-vdW-DF2. Near or below the simulated amounts of Si*, DFT's layers rebuild the face or react, so their saturation is unsure, and a real face may go on reacting.", "rev-vdW-DF2": 0.0, "r²SCAN+rVV10": 0.0, "optB88-vdW": 0.0, "RPBE": 0.0}, {"member": "Ti(N(CH3)2)3Cp", "note": "As the precursor lands, a ligand already lets go of much of its hold on the metal, so its binding includes that, and its first barriers aren't those of the whole molecule. Whether a search finds such a form is partly chance, and can make similar precursors' binding differ by over 2 eV. The precursor's carbon has no sink in the model's main runs, so any that stays shuts the face, and limits the growth by assumption. A lack of deposition by the precursor alone, or a window's upper end, is therefore no sign that it's stable. In the other limit, if its carbon can also become graphite with no barrier, which may be too easy, the precursor alone first goes on depositing at 400 °C in rev-vdW-DF2. Near or below the simulated amounts of Si*, DFT's layers rebuild the face or react, so their saturation is unsure, and a real face may go on reacting.", "rev-vdW-DF2": 0.0, "r²SCAN+rVV10": 0.0, "optB88-vdW": 0.0, "RPBE": 0.0}, {"member": "Ti(N(CH3)2)4", "note": "The precursor's carbon has no sink in the model's main runs, so any that stays shuts the face, and limits the growth by assumption. A lack of deposition by the precursor alone, or a window's upper end, is therefore no sign that it's stable. In the other limit, if its carbon can also become graphite with no barrier, which may be too easy, the precursor alone first goes on depositing at 375 °C in rev-vdW-DF2. Near or below the simulated amounts of Si*, DFT's layers rebuild the face or react, so their saturation is unsure, and a real face may go on reacting.", "rev-vdW-DF2": 0.0, "r²SCAN+rVV10": 0.0, "optB88-vdW": 0.0, "RPBE": 0.0}, {"member": "TiBr4", "note": "With shared crowding, 0 K. Up to 400 °C the film is etched as TiBr3 in only some functionals (400 °C in RPBE), so that may be their error. Near or below the simulated amounts of Si*, DFT's layers rebuild the face or react, so their saturation is unsure, and a real face may go on reacting.", "r²SCAN+rVV10": 0.0, "optB88-vdW": 0.0}, {"member": "TiCl4", "note": "Whether the film grows up to 400 °C in rev-vdW-DF2 is reversed if a metal atom can join or leave the film with one halogen, as at a kink. Near or below the simulated amounts of Si*, DFT's layers rebuild the face or react, so their saturation is unsure, and a real face may go on reacting.", "rev-vdW-DF2": 0.0, "r²SCAN+rVV10": 0.0, "optB88-vdW": 0.0, "RPBE": 0.0}, {"member": "TiCpCl3", "note": "The precursor's carbon has no sink in the model's main runs, so any that stays shuts the face, and limits the growth by assumption. A lack of deposition by the precursor alone, or a window's upper end, is therefore no sign that it's stable. In the other limit, if its carbon can also become graphite with no barrier, which may be too easy, the precursor alone first goes on depositing at 425 °C in rev-vdW-DF2. Near or below the simulated amounts of Cl* and Si*, DFT's layers rebuild the face or react, so their saturation is unsure, and a real face may go on reacting.", "rev-vdW-DF2": 0.0, "r²SCAN+rVV10": 0.0, "optB88-vdW": 0.0, "RPBE": 0.0}, {"member": "TiF4", "note": "TiF3 leaves as fast as its vapour pressure in the model allows at 275 to 325 °C in rev-vdW-DF2; 375 to 475 °C in r²SCAN+rVV10; 325 to 400 °C in optB88-vdW. That rate is an upper bound, and the pressure can be several powers of ten off, so any etching, onset or end of growth there is unsure. Whether the film grows up to 400 °C in rev-vdW-DF2 is reversed if a metal atom can join or leave the film with one halogen, as at a kink. Near or below the simulated amounts of Si*, DFT's layers rebuild the face or react, so their saturation is unsure, and a real face may go on reacting.", "rev-vdW-DF2": 0.0, "r²SCAN+rVV10": 0.0, "optB88-vdW": 0.0}, {"member": "TiI4", "note": "With shared crowding, 0 K. TiI3 (which is assumed to be as volatile as TiBr3) leaves as fast as its vapour pressure in the model allows at 200 °C in r²SCAN+rVV10. That rate is an upper bound, and the pressure can be several powers of ten off, so any etching, onset or end of growth there is unsure. Up to 400 °C the film is etched as TiI3 (which is assumed to be as volatile as TiBr3) in only some functionals (375 to 400 °C in RPBE), so that may be their error. Near or below the simulated amounts of Si*, DFT's layers rebuild the face or react, so their saturation is unsure, and a real face may go on reacting."}]}]}